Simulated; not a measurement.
{"material": "Fd-3m LiZn(100) on Pbcm CaNb₂O₄(100)", "family": "metals on semiconductors and insulators", "design": {"substrate": "CaNb2O4", "film": "LiZn", "fit": 1}, "method": "One abrupt interface between two stoichiometric slabs in vacuum, at 0 K, with the film strained to the substrate. Indices are on the axes of each space group's standard setting. Each crystal was relaxed beforehand in r²SCAN+rVV10 in VASP. The learned potential PET-MAD ranked its faces and endings, and with D3 chose the arrangement, and but for magnetic metals and some other magnets set the film's thinning and inner displacements and each slab's far face, which DFT holds as they are. r²SCAN+rVV10 in our DFT code (PAW, 480 eV, dipole correction) relaxed up to 6 Å on each side of the interface, and the same atoms of each slab alone, for up to three pairs of endings. The values are those of the pair with the highest work of separation less the cost of its two cuts, which is the potential's less what the bare slabs gain in DFT. Band edges are those of the unstrained bulk crystals in HSE06, plus any spin–orbit shift from r²SCAN in VASP, lined up by the atoms' potentials in each slab's middle, and followed to the interface along any field there.", "check_against_measurements": {"summary": "The barriers were compared with published measurements on 249 pairs, whatever face was measured and with a pair's two barriers related by its measured gap, and were 0.45 eV off for electrons and 0.53 for holes (root mean square), with the largest misses on wide gaps. Their differences between two substrates under one metal beat predicting none, though for electrons only narrowly without the gaps of over 5 eV, but those between two metals on one substrate didn't: they were 0.44 eV off against 0.38, though 70% of those measured at 0.2 eV or more had the right sign. The works were compared with those of 62 pairs, mostly from liquid drops on ceramics or glass and then raised by 28% (the median by which the solid metals' calculated surface energies exceed their liquids' measured surface tensions), and were 0.76 J/m² too high on average, most of all on nitrides, SiC and diamond, and their differences were worse than predicting none (1.04 against 0.54 J/m²). The dipole is unchecked. Where two metals' barriers were calculated to differ by 0.65 eV or more, the measured difference was typically a third of that, so a ranking of metals is the calculation's, and may not hold in real contacts. The 25 electron barriers that were calculated at 0.6 eV or less, with 1.5 eV or more for holes, were 0.5 eV too low on average. About a fifth of the library was added after this comparison: most of its magnets, ordered alloys and semimetals, every crystal of over 24 atoms, and those with Pr, Nd or a noble gas. Eleven electron barriers with those metals, seven of them Cr's, were then 0.77 eV off, or 0.43 without Cr on BN, which was 2.2 eV too low. Three more were stopped unfinished.", "properties": {"electron barrier": {"bar": "missed, with an error in a change of substrate of 0.63 eV, against a bar of 0.40 and 1.31 for predicting no change", "least_change_taken_as_resolved": "0.65 eV"}, "hole barrier": {"bar": "missed, with an error in a change of substrate of 0.80 eV, against a bar of 0.40 and 1.71 for predicting no change", "least_change_taken_as_resolved": "0.8 eV"}}, "failed": {"a barrier's change between two metals on one substrate": "an error of 0.44 eV, against a bar of 0.40 and 0.38 for predicting no change", "work of separation": "an error in a change of 1.04 J/m², against a bar of 0.45 and 0.54 for predicting no change"}}, "known_limit": "Against measurements of liquid metals on crystals with a gap, this method's works of separation did worse than predicting no change. They are those of ideal, clean faces, and can be many times the measured ones, above all on diamond, SiC and nitrides.", "warnings": ["Only those faces of CaNb₂O₄ that have small cells were tried, so it may have one of lower energy.", "Nothing tests how far the two crystals would react in time, or whether this interface could be grown. Other faces, endings or oxygen contents can give very different values."], "caution": "Some of these results are doubtful; see the notes after them.", "substrate": {"formula": "CaNb2O4", "space_group": "Pbcm", "lattice_lengths_A": [5.048, 11.88, 5.831], "face": "(100)", "cells_in_the_ending": 1, "outer_planes_before_relaxing": "Nb₂, O₄ at 0.8 Å, Ca₂Nb₂ at 2.4 Å (the cut goes through a plane of O₈, and leaves it partly filled, with O₄)", "on_the_relaxed_bare_face": "each element's outermost atom lies at a depth of 0.0 Å for Nb, 0.7 Å for O and 2.3 Å for Ca", "hse06_gap_eV": 2.09, "r2scan_rvv10_gap_without_spin_orbit_coupling_eV": 1.5, "spin_orbit_coupling_included": true, "bare_ionisation_energy_eV": 4.17, "bare_electron_affinity_eV": 2.08}, "film": {"formula": "LiZn", "space_group": "Fd-3m", "lattice_lengths_A": [6.076, 6.076, 6.076], "face": "(100)", "cells_in_the_ending": 1, "outer_planes_before_relaxing": "LiZn, LiZn at 1.5 Å", "on_the_relaxed_bare_face": "each element's outermost atom lies at a depth of 0.0 Å for Li and 0.5 Å for Zn", "note": "The lattice lengths are the unstrained crystal's, and the bare levels the strained film's.", "bare_work_function_eV": 3.35}, "fit": "4 cells of LiZn(100) on 1 of CaNb₂O₄(100), with [001] along [001], in 69.3 Å² and 204 atoms; the film is strained by −2.2% and −4.0% in the plane and +5.1% along its normal", "values": {"electron_barrier_eV": 1.62, "hole_barrier_eV": 0.47, "work_of_separation_J_per_m2": 1.2, "shortest_distance_across_A": 1.93, "interface_dipole_eV": -0.35}, "standard_errors": {"electron_barrier_eV": 0.06, "hole_barrier_eV": 0.06, "interface_dipole_eV": 0.06}, "definitions": {"electron_barrier_eV": "The substrate's conduction edge less the Fermi level.", "hole_barrier_eV": "The Fermi level less the substrate's valence edge.", "work_of_separation_J_per_m2": "The energy to part the interface into two relaxed slabs, with the film still strained.", "shortest_distance_across_A": "The shortest distance between an atom of the substrate and one of the film.", "interface_dipole_eV": "How far joining raises the film's levels against the substrate's, from where a common vacuum level puts them.", "standard_errors": "Rough allowances for tied endings, a field in a slab, charge in r²SCAN's bands or a semimetal's gap on the k-mesh. They aren't statistical, and leave out the method's own error."}, "search": ["the learned potential PET-MAD, with D3's dispersion, relaxed 32 placings of 2 pairs of endings, and has a work of separation of 1.34 J/m² for this one", "CaNb₂O₄ ends, before relaxing and in one cell of its face, in Nb₂, O₄ at 0.8 Å, Ca₂Nb₂ at 2.4 Å (the cut goes through a plane of O₈, and leaves it partly filled, with O₄)", "LiZn ends, before relaxing and in one cell of its face, in LiZn, LiZn at 1.5 Å"], "other_endings": ["in the same DFT with CaNb₂O₄ ending in Nb₂, O₄ at 0.8 Å, Ca₂ at 1.8 Å, Nb₂ at 2.5 Å (the cut goes through a plane of O₈, and leaves it partly filled, with O₄), which ranks 0.23 J/m² behind: electron barrier 1.85 eV, hole barrier 0.25 eV, dipole +0.28 eV and work of separation 1.20 J/m², with a bare ionisation energy of 3.31 eV for CaNb₂O₄ and Li–O nearest across (its joined cell's furthest atom, of Li, moved 0.85 Å; less sure, for charge in r²SCAN's own bands and states deep in a bare slab's gap)"], "bonding": "shortest distance across 1.93 Å (Li–O, the film's atom first); contacts within 1.17 times their covalent radii and 0.7 Å of both atoms' shortest: Li–O 2.9 per nm² at 1.93–2.00 Å, Zn–Nb 8.7 per nm² at 2.62–3.27 Å, Li–Nb 2.9 per nm² at 2.71 Å", "structure": {"cell_A": [[5.831, 0.0, 0.0], [0.0, 11.88, 0.0], [0.0, 0.0, 53.76]], "symbols": "Nb Nb O O O O Ca Ca Nb Nb O O O O O O O O Nb Nb Ca Ca Nb Nb O O O O O O O O Nb Nb Ca Ca Nb Nb O O O O O O O O Nb Nb Ca Ca Nb Nb O O O O O O O O Nb Nb Ca Ca Nb Nb O O O O O O O O Nb Nb Ca Ca Nb Nb O O O O O O O O Nb Nb Ca Ca Nb Nb O O O O O O O O Nb Nb Ca Ca Nb Nb O O O O O O O O Nb Nb Ca Ca Nb Nb O O O O O O O O Nb Nb Ca Ca O O O O Nb Nb Li Zn Li Zn Li Zn Li Zn Li Zn Li Zn Li Zn Li Zn Li Zn Li Zn Li Zn Li Zn Li Zn Li Zn Li Zn Li Zn Li Zn Li Zn Li Zn Li Zn Li Zn Li Zn Li Zn Li Zn Li Zn Li Zn Li Zn Li Zn Li Zn Li Zn Li Zn Li Zn", "substrate_atoms": 140, "positions_from_the_learned_potential_A": [[0.0, 8.91, 7.21], [2.92, 8.91, 7.21], [4.37, 7.62, 7.85], [1.46, 10.2, 7.86], [4.37, 10.25, 7.88], [1.46, 7.57, 7.88], [4.37, 0.11, 9.53], [1.46, 5.83, 9.53], [4.37, 8.88, 9.59], [1.46, 8.94, 9.59], [2.9, 1.63, 10.43], [0.01, 1.63, 10.43], [2.92, 4.32, 10.43], [5.82, 4.31, 10.43], [2.94, 10.24, 10.42], [5.81, 10.24, 10.42], [2.89, 7.58, 10.42], [0.02, 7.58, 10.41], [1.46, 3.02, 11.2], [4.37, 2.92, 11.2], [1.46, 11.85, 11.37], [4.37, 5.97, 11.36], [5.83, 8.91, 12.13], [2.91, 8.91, 12.13], [1.46, 1.71, 12.85], [4.37, 4.23, 12.85], [1.46, 4.27, 12.86], [4.38, 1.67, 12.86], [4.37, 7.6, 12.95], [1.46, 10.22, 12.95], [4.37, 10.18, 12.97], [1.46, 7.64, 12.96], [0.0, 2.97, 13.69], [2.92, 2.97, 13.69], [4.37, 0.04, 14.47], [1.46, 5.9, 14.47], [4.37, 8.87, 14.63], [1.46, 8.95, 14.63], [2.89, 1.64, 15.39], [0.03, 1.64, 15.39], [2.94, 4.3, 15.39], [5.8, 4.3, 15.39], [2.94, 10.24, 15.47], [5.8, 10.24, 15.47], [2.89, 7.58, 15.47], [0.03, 7.58, 15.47], [1.46, 3.01, 16.24], [4.37, 2.93, 16.24], [1.46, 11.84, 16.4], [4.37, 5.98, 16.4], [0.0, 8.91, 17.17], [2.92, 8.91, 17.17], [1.46, 1.7, 17.89], [4.37, 4.24, 17.89], [1.46, 4.28, 17.92], [4.37, 1.66, 17.92], [4.37, 7.6, 17.99], [1.46, 10.22, 17.99], [4.37, 10.18, 18.02], [1.46, 7.64, 18.02], [0.0, 2.97, 18.74], [2.92, 2.97, 18.74], [4.37, 0.04, 19.51], [1.46, 5.9, 19.51], [4.37, 8.87, 19.68], [1.46, 8.95, 19.68], [2.89, 1.64, 20.44], [0.03, 1.64, 20.44], [2.94, 4.3, 20.44], [5.8, 4.3, 20.44], [2.94, 10.24, 20.52], [5.8, 10.24, 20.52], [2.89, 7.58, 20.52], [0.03, 7.58, 20.52], [1.46, 3.01, 21.28], [4.37, 2.93, 21.28], [1.46, 11.84, 21.45], [4.37, 5.98, 21.45], [0.0, 8.91, 22.22], [2.92, 8.91, 22.22], [1.46, 1.7, 22.94], [4.37, 4.24, 22.94], [1.46, 4.28, 22.97], [4.37, 1.66, 22.97], [4.37, 7.6, 23.04], [1.46, 10.22, 23.04], [4.37, 10.18, 23.07], [1.46, 7.64, 23.07], [0.0, 2.97, 23.79], [2.92, 2.97, 23.79], [4.37, 0.04, 24.56], [1.46, 5.9, 24.56], [4.37, 8.87, 24.72], [1.46, 8.95, 24.72], [2.89, 1.64, 25.49], [0.03, 1.64, 25.49], [2.94, 4.3, 25.49], [5.8, 4.3, 25.49], [2.94, 10.24, 25.57], [5.8, 10.24, 25.57], [2.89, 7.58, 25.57], [0.03, 7.58, 25.57], [1.46, 3.01, 26.33], [4.37, 2.93, 26.33], [1.46, 11.84, 26.49], [4.37, 5.98, 26.49], [0.0, 8.91, 27.27], [2.92, 8.91, 27.27], [1.46, 1.7, 27.99], [4.38, 4.24, 27.99], [1.46, 4.28, 28.01], [4.38, 1.66, 28.0], [4.37, 7.61, 28.09], [1.45, 10.21, 28.1], [4.37, 10.17, 28.11], [1.46, 7.65, 28.1], [0.0, 2.97, 28.82], [2.92, 2.97, 28.82], [4.37, 0.03, 29.6], [1.46, 5.91, 29.61], [4.37, 8.86, 29.76], [1.46, 8.96, 29.76], [2.89, 1.63, 30.52], [0.04, 1.64, 30.52], [2.94, 4.3, 30.52], [5.82, 4.3, 30.53], [2.92, 10.25, 30.53], [5.82, 10.25, 30.52], [2.9, 7.57, 30.53], [0.02, 7.57, 30.53], [1.47, 3.0, 31.37], [4.38, 2.93, 31.33], [1.45, 11.76, 31.47], [4.38, 6.07, 31.49], [1.46, 1.64, 33.06], [4.38, 4.28, 32.95], [1.48, 4.3, 33.04], [4.39, 1.69, 33.01], [5.81, 3.0, 33.81], [2.95, 2.99, 33.81], [0.02, 10.52, 46.55], [0.02, 7.54, 46.09], [1.48, 9.03, 44.61], [4.4, 9.03, 44.69], [0.03, 7.54, 43.03], [0.03, 10.51, 43.1], [4.4, 9.03, 41.53], [1.49, 9.03, 41.53], [0.01, 10.42, 39.98], [0.02, 7.62, 39.97], [1.48, 9.02, 38.19], [4.41, 9.01, 38.18], [5.82, 7.44, 36.46], [5.82, 10.62, 36.52], [4.39, 9.1, 34.68], [1.51, 9.14, 35.16], [0.02, 4.58, 46.55], [0.02, 1.6, 46.09], [1.48, 3.09, 44.61], [4.4, 3.09, 44.69], [0.03, 1.6, 43.03], [0.03, 4.57, 43.1], [4.4, 3.09, 41.53], [1.49, 3.09, 41.53], [0.05, 4.67, 39.97], [0.04, 1.55, 40.0], [1.47, 3.12, 38.55], [4.4, 3.11, 38.57], [0.02, 1.39, 37.08], [0.08, 4.79, 36.91], [4.4, 3.1, 36.08], [1.47, 3.04, 36.01], [2.94, 1.61, 46.55], [2.94, 10.51, 46.09], [4.4, 0.12, 44.61], [1.49, 0.12, 44.69], [2.94, 10.51, 43.03], [2.94, 1.6, 43.1], [1.49, 0.12, 41.53], [4.4, 0.12, 41.53], [2.92, 1.54, 39.96], [2.94, 10.42, 39.97], [4.41, 11.84, 38.52], [1.5, 11.82, 38.43], [3.03, 10.65, 36.57], [2.94, 1.42, 37.01], [1.48, 0.53, 34.72], [4.51, 0.6, 35.12], [2.94, 7.55, 46.55], [2.94, 4.57, 46.09], [4.4, 6.06, 44.61], [1.49, 6.06, 44.69], [2.94, 4.57, 43.03], [2.94, 7.54, 43.1], [1.49, 6.06, 41.53], [4.4, 6.06, 41.53], [2.96, 7.61, 39.97], [2.94, 4.65, 39.99], [4.39, 6.21, 38.43], [1.47, 6.25, 38.41], [2.89, 4.78, 37.01], [2.94, 7.47, 36.45], [1.49, 5.62, 34.42], [4.31, 5.61, 35.14]], "relaxed_positions_A": [[0.0, 8.91, 7.21], [2.92, 8.91, 7.21], [4.37, 7.62, 7.85], [1.46, 10.2, 7.86], [4.37, 10.25, 7.88], [1.46, 7.57, 7.88], [4.37, 0.11, 9.53], [1.46, 5.83, 9.53], [4.37, 8.88, 9.59], [1.46, 8.94, 9.59], [2.9, 1.63, 10.43], [0.01, 1.63, 10.43], [2.92, 4.32, 10.43], [5.82, 4.31, 10.43], [2.94, 10.24, 10.42], [5.81, 10.24, 10.42], [2.89, 7.58, 10.42], [0.02, 7.58, 10.41], [1.46, 3.02, 11.2], [4.37, 2.92, 11.2], [1.46, 11.85, 11.37], [4.37, 5.97, 11.36], [5.83, 8.91, 12.13], [2.91, 8.91, 12.13], [1.46, 1.71, 12.85], [4.37, 4.23, 12.85], [1.46, 4.27, 12.86], [4.38, 1.67, 12.86], [4.37, 7.6, 12.95], [1.46, 10.22, 12.95], [4.37, 10.18, 12.97], [1.46, 7.64, 12.96], [0.0, 2.97, 13.69], [2.92, 2.97, 13.69], [4.37, 0.04, 14.47], [1.46, 5.9, 14.47], [4.37, 8.87, 14.63], [1.46, 8.95, 14.63], [2.89, 1.64, 15.39], [0.03, 1.64, 15.39], [2.94, 4.3, 15.39], [5.8, 4.3, 15.39], [2.94, 10.24, 15.47], [5.8, 10.24, 15.47], [2.89, 7.58, 15.47], [0.03, 7.58, 15.47], [1.46, 3.01, 16.24], [4.37, 2.93, 16.24], [1.46, 11.84, 16.4], [4.37, 5.98, 16.4], [0.0, 8.91, 17.17], [2.92, 8.91, 17.17], [1.46, 1.7, 17.89], [4.37, 4.24, 17.89], [1.46, 4.28, 17.92], [4.37, 1.66, 17.92], [4.37, 7.6, 17.99], [1.46, 10.22, 17.99], [4.37, 10.18, 18.02], [1.46, 7.64, 18.02], [0.0, 2.97, 18.74], [2.92, 2.97, 18.74], [4.37, 0.04, 19.51], [1.46, 5.9, 19.51], [4.37, 8.87, 19.68], [1.46, 8.95, 19.68], [2.89, 1.64, 20.44], [0.03, 1.64, 20.44], [2.94, 4.3, 20.44], [5.8, 4.3, 20.44], [2.94, 10.24, 20.52], [5.8, 10.24, 20.52], [2.89, 7.58, 20.52], [0.03, 7.58, 20.52], [1.46, 3.01, 21.28], [4.37, 2.93, 21.28], [1.46, 11.84, 21.45], [4.37, 5.98, 21.45], [0.0, 8.91, 22.22], [2.92, 8.91, 22.22], [1.46, 1.7, 22.94], [4.37, 4.24, 22.94], [1.46, 4.28, 22.97], [4.37, 1.66, 22.97], [4.37, 7.6, 23.04], [1.46, 10.22, 23.04], [4.37, 10.18, 23.07], [1.46, 7.64, 23.07], [0.0, 2.97, 23.79], [2.92, 2.97, 23.79], [4.37, 0.04, 24.56], [1.46, 5.9, 24.56], [4.37, 8.87, 24.72], [1.46, 8.95, 24.72], [2.89, 1.64, 25.49], [0.03, 1.64, 25.49], [2.94, 4.3, 25.49], [5.8, 4.3, 25.49], [2.94, 10.24, 25.57], [5.8, 10.24, 25.57], [2.89, 7.58, 25.57], [0.03, 7.58, 25.57], [1.46, 3.01, 26.33], [4.37, 2.93, 26.33], [1.46, 11.84, 26.49], [4.37, 5.98, 26.49], [0.0, 8.91, 27.27], [2.92, 8.91, 27.27], [1.46, 1.7, 27.97], [4.37, 4.23, 27.97], [1.46, 4.28, 28.01], [4.37, 1.66, 28.0], [4.37, 7.63, 28.09], [1.46, 10.19, 28.09], [4.37, 10.15, 28.13], [1.46, 7.67, 28.13], [0.0, 2.97, 28.82], [2.92, 2.97, 28.82], [4.37, 0.03, 29.61], [1.46, 5.9, 29.61], [4.37, 8.87, 29.79], [1.46, 8.95, 29.8], [2.88, 1.63, 30.51], [0.04, 1.63, 30.51], [2.94, 4.3, 30.5], [5.81, 4.3, 30.5], [2.92, 10.24, 30.52], [5.82, 10.24, 30.52], [2.91, 7.58, 30.52], [0.0, 7.58, 30.52], [1.46, 3.01, 31.37], [4.38, 2.93, 31.34], [1.46, 11.77, 31.46], [4.37, 6.05, 31.46], [1.45, 1.65, 33.03], [4.37, 4.29, 32.91], [1.48, 4.32, 33.0], [4.38, 1.7, 33.01], [5.81, 3.02, 33.82], [2.95, 3.01, 33.82], [0.01, 10.55, 46.63], [0.01, 7.58, 46.17], [1.47, 9.07, 44.69], [4.39, 9.07, 44.76], [0.02, 7.58, 43.11], [0.01, 10.55, 43.17], [4.39, 9.06, 41.61], [1.47, 9.06, 41.6], [0.0, 10.47, 40.06], [0.01, 7.65, 40.06], [1.48, 9.06, 38.23], [4.4, 9.06, 38.26], [5.8, 7.49, 36.48], [5.81, 10.64, 36.5], [4.38, 9.15, 34.59], [1.5, 9.17, 35.12], [0.01, 4.61, 46.63], [0.01, 1.64, 46.17], [1.47, 3.13, 44.69], [4.39, 3.13, 44.76], [0.02, 1.64, 43.11], [0.01, 4.61, 43.17], [4.39, 3.12, 41.61], [1.47, 3.12, 41.6], [0.03, 4.7, 40.03], [0.02, 1.58, 40.06], [1.46, 3.14, 38.58], [4.38, 3.14, 38.62], [0.02, 1.4, 37.11], [0.09, 4.84, 36.95], [4.39, 3.15, 36.12], [1.45, 3.09, 35.98], [2.92, 1.64, 46.63], [2.93, 10.55, 46.17], [4.39, 0.16, 44.69], [1.47, 0.16, 44.76], [2.93, 10.55, 43.11], [2.93, 1.64, 43.17], [1.47, 0.15, 41.61], [4.39, 0.16, 41.6], [2.91, 1.57, 40.02], [2.93, 10.47, 40.06], [4.39, 11.88, 38.56], [1.49, 11.84, 38.49], [3.02, 10.68, 36.58], [2.89, 1.44, 37.01], [1.45, 0.55, 34.7], [4.44, 0.69, 35.14], [2.92, 7.58, 46.63], [2.93, 4.61, 46.17], [4.39, 6.1, 44.69], [1.47, 6.1, 44.76], [2.93, 4.61, 43.11], [2.93, 7.58, 43.17], [1.47, 6.09, 41.61], [4.39, 6.09, 41.6], [2.95, 7.65, 40.06], [2.93, 4.68, 40.05], [4.38, 6.25, 38.48], [1.44, 6.3, 38.49], [2.85, 4.85, 37.06], [2.94, 7.52, 36.43], [1.48, 5.64, 34.41], [4.32, 5.6, 35.17]], "largest_force_eV_per_A": 0.069}, "notes_on_the_results": {"warnings": ["The slab of CaNb₂O₄ carries a field, by which its levels are put 0.40 eV higher at the interface than in its middle. The values are less sure for that.", "Alone, the slab of CaNb₂O₄ has states deep in its gap, as a face that isn't fully reconstructed does. Its bare levels, the dipole and the work may therefore be far from a real surface's, and so may the line-up where the crystals hardly bond."]}, "run_times": ["structure search with the learned potential PET-MAD and D3 (204 atoms): 309 s on 16 vCPUs (Intel Xeon).", "r²SCAN+rVV10 potentials and edges of a bulk crystal in our DFT code (28 atoms): 12 s on 16 vCPUs (Intel Xeon).", "HSE06 band edges of a bulk crystal in our DFT code (28 atoms): 9 s on 60 vCPUs (AMD EPYC).", "r²SCAN+rVV10 relaxation of a slab in our DFT code, 5 runs (64 to 204 atoms): 34 to 1,193 s each on 16 vCPUs (AMD EPYC).", "r²SCAN+rVV10 single point of a slab in our DFT code, 2 runs (204 atoms): 348 to 597 s each on 60 vCPUs (Intel Xeon).", "r²SCAN+rVV10 single point of a slab in our DFT code, 3 runs (64 to 140 atoms): 41 to 656 s each on 16 vCPUs (Intel Xeon)."]}